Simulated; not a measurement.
{"material": "Pm-3m FeCo(110) on F-43m BAs(110)", "family": "metals on semiconductors and insulators", "design": {"substrate": "BAs", "film": "FeCo", "fit": 1}, "method": "One abrupt interface between two stoichiometric slabs in vacuum, at 0 K, with the film strained to the substrate. Indices are on the axes of each space group's standard setting. Each crystal was relaxed beforehand in r²SCAN+rVV10 in VASP. The learned potential PET-MAD ranked its faces and endings, and with D3 chose the arrangement, and but for magnetic metals and some other magnets set the film's thinning and inner displacements and each slab's far face, which DFT holds as they are. r²SCAN+rVV10 in our DFT code (PAW, 480 eV, dipole correction) relaxed up to 6 Å on each side of the interface, and the same atoms of each slab alone, for up to three pairs of endings. The values are those of the pair with the highest work of separation less the cost of its two cuts, which is the potential's less what the bare slabs gain in DFT. Band edges are those of the unstrained bulk crystals in HSE06, plus any spin–orbit shift from r²SCAN in VASP, lined up by the atoms' potentials in each slab's middle, and followed to the interface along any field there.", "check_against_measurements": {"summary": "The barriers were compared with published measurements on 249 pairs, whatever face was measured and with a pair's two barriers related by its measured gap, and were 0.45 eV off for electrons and 0.53 for holes (root mean square), with the largest misses on wide gaps. Their differences between two substrates under one metal beat predicting none, though for electrons only narrowly without the gaps of over 5 eV, but those between two metals on one substrate didn't: they were 0.44 eV off against 0.38, though 70% of those measured at 0.2 eV or more had the right sign. The works were compared with those of 62 pairs, mostly from liquid drops on ceramics or glass and then raised by 28% (the median by which the solid metals' calculated surface energies exceed their liquids' measured surface tensions), and were 0.76 J/m² too high on average, most of all on nitrides, SiC and diamond, and their differences were worse than predicting none (1.04 against 0.54 J/m²). The dipole is unchecked. Where two metals' barriers were calculated to differ by 0.65 eV or more, the measured difference was typically a third of that, so a ranking of metals is the calculation's, and may not hold in real contacts. The 25 electron barriers that were calculated at 0.6 eV or less, with 1.5 eV or more for holes, were 0.5 eV too low on average. About a fifth of the library was added after this comparison: most of its magnets, ordered alloys and semimetals, every crystal of over 24 atoms, and those with Pr, Nd or a noble gas. Eleven electron barriers with those metals, seven of them Cr's, were then 0.77 eV off, or 0.43 without Cr on BN, which was 2.2 eV too low. Three more were stopped unfinished.", "properties": {"electron barrier": {"bar": "missed, with an error in a change of substrate of 0.63 eV, against a bar of 0.40 and 1.31 for predicting no change", "least_change_taken_as_resolved": "0.65 eV"}, "hole barrier": {"bar": "missed, with an error in a change of substrate of 0.80 eV, against a bar of 0.40 and 1.71 for predicting no change", "least_change_taken_as_resolved": "0.8 eV"}}, "failed": {"a barrier's change between two metals on one substrate": "an error of 0.44 eV, against a bar of 0.40 and 0.38 for predicting no change", "work of separation": "an error in a change of 1.04 J/m², against a bar of 0.45 and 0.54 for predicting no change"}}, "known_limit": "Against measurements of liquid metals on crystals with a gap, this method's works of separation did worse than predicting no change. They are those of ideal, clean faces, and can be many times the measured ones, above all on diamond, SiC and nitrides. Our DFT code often warns that a k-mesh, which is shifted off Γ, lacks the crystal's symmetry. For 107 bulk crystals with that warning, the HSE06 gaps were within 0.1 eV of VASP's. Its effect on the slabs is untested.", "warnings": ["Nothing tests how far the two crystals would react in time, or whether this interface could be grown. Other faces, endings or oxygen contents can give very different values."], "caution": "Some of these results are doubtful; see the notes after them.", "substrate": {"formula": "BAs", "space_group": "F-43m", "lattice_lengths_A": [4.78, 4.78, 4.78], "face": "(110)", "cells_in_the_ending": 1, "outer_planes_before_relaxing": "BAs, BAs at 1.7 Å", "on_the_relaxed_bare_face": "each element's outermost atom lies at a depth of 0.0 Å for As and 0.5 Å for B", "hse06_gap_eV": 1.75, "r2scan_rvv10_gap_without_spin_orbit_coupling_eV": 1.34, "spin_orbit_coupling_included": true, "bare_ionisation_energy_eV": 5.45, "bare_electron_affinity_eV": 3.69}, "film": {"formula": "FeCo", "space_group": "Pm-3m", "lattice_lengths_A": [2.828, 2.828, 2.828], "face": "(110)", "cells_in_the_ending": 1, "outer_planes_before_relaxing": "FeCo, FeCo at 2.0 Å", "on_the_relaxed_bare_face": "each element's outermost atom lies at a depth of 0.0 Å for Fe and 0.1 Å for Co", "note": "The lattice lengths are the unstrained crystal's, and the bare levels the strained film's.", "bare_work_function_eV": 5.14}, "fit": "3 cells of FeCo(110) on 2 of BAs(110), with [1-11] along [001], in 32.3 Å² and 92 atoms; the film is strained by −2.4% and −2.4% in the plane and +2.6% along its normal", "values": {"electron_barrier_eV": 1.22, "hole_barrier_eV": 0.53, "work_of_separation_J_per_m2": 2.86, "shortest_distance_across_A": 2.2, "interface_dipole_eV": 0.22}, "standard_errors": {}, "definitions": {"electron_barrier_eV": "The substrate's conduction edge less the Fermi level.", "hole_barrier_eV": "The Fermi level less the substrate's valence edge.", "work_of_separation_J_per_m2": "The energy to part the interface into two relaxed slabs, with the film still strained.", "shortest_distance_across_A": "The shortest distance between an atom of the substrate and one of the film.", "interface_dipole_eV": "How far joining raises the film's levels against the substrate's, from where a common vacuum level puts them."}, "search": ["the learned potential PET-MAD, with D3's dispersion, relaxed 32 placings, and has a work of separation of 3.39 J/m² for this one", "BAs ends, before relaxing and in one cell of its face, in BAs, BAs at 1.7 Å", "FeCo ends, before relaxing and in one cell of its face, in FeCo, FeCo at 2.0 Å", "the potential has no spin, and was given Cr in place of Fe and Ni in place of Co", "in the search, ferromagnetic FeCo kept its bulk's structure throughout"], "other_endings": [], "bonding": "shortest distance across 2.20 Å (Co–B, the film's atom first); contacts within 1.17 times their covalent radii and 0.7 Å of both atoms' shortest: Co–B 6.2 per nm² at 2.20–2.21 Å, Fe–B 6.2 per nm² at 2.24–2.29 Å, Co–As 6.2 per nm² at 2.34–2.40 Å, Fe–As 12.4 per nm² at 2.47–2.75 Å", "structure": {"cell_A": [[0.0, 4.78, 0.0], [-6.761, 0.0, 0.0], [0.0, 0.0, 48.0]], "symbols": "B As B As B As B As B As B As B As B As B As B As B As B As B As B As B As B As B As B As B As B As B As B As B As B As B As B As B As B As Fe Co Fe Co Fe Co Fe Co Fe Co Fe Co Fe Co Fe Co Fe Co Fe Co Fe Co Fe Co Fe Co Fe Co Fe Co Fe Co Fe Co Fe Co", "substrate_atoms": 56, "positions_from_the_learned_potential_A": [[-1.69, 2.12, 7.41], [-3.38, 1.12, 6.88], [-3.38, 4.78, 8.71], [-1.69, 3.61, 8.73], [-1.69, 2.38, 10.43], [-3.38, 1.19, 10.41], [-3.38, 0.0, 12.1], [-1.69, 3.59, 12.1], [-1.69, 2.39, 13.79], [-3.38, 1.2, 13.79], [-3.38, 0.0, 15.48], [-1.69, 3.59, 15.48], [-1.69, 2.39, 17.17], [-3.38, 1.2, 17.17], [-3.38, 4.78, 18.86], [-1.69, 3.59, 18.86], [-1.69, 2.39, 20.55], [-3.38, 1.2, 20.55], [-3.38, 0.0, 22.24], [-1.69, 3.59, 22.24], [-1.69, 2.39, 23.93], [-3.38, 1.2, 23.93], [-3.38, 4.77, 25.63], [-1.69, 3.6, 25.59], [-1.69, 2.36, 27.22], [-3.37, 1.19, 27.34], [-3.4, 0.07, 29.09], [-1.68, 3.46, 28.93], [-5.07, 2.12, 7.41], [-0.0, 1.12, 6.88], [-0.0, 4.78, 8.71], [-5.07, 3.61, 8.73], [-5.07, 2.38, 10.43], [-6.76, 1.19, 10.41], [0.0, 0.0, 12.1], [-5.07, 3.59, 12.1], [-5.07, 2.39, 13.79], [0.0, 1.2, 13.79], [0.0, 0.0, 15.48], [-5.07, 3.59, 15.48], [-5.07, 2.39, 17.17], [0.0, 1.2, 17.17], [0.0, 4.78, 18.86], [-5.07, 3.59, 18.86], [-5.07, 2.39, 20.55], [0.0, 1.2, 20.55], [0.0, 0.0, 22.24], [-5.07, 3.59, 22.24], [-5.07, 2.39, 23.93], [0.0, 1.2, 23.93], [-6.76, 4.77, 25.63], [-5.07, 3.59, 25.6], [-5.07, 2.37, 27.26], [-0.01, 1.2, 27.32], [-0.02, 0.15, 29.09], [-5.06, 3.63, 28.88], [-2.05, 0.32, 41.12], [-4.3, 4.3, 41.12], [-3.18, 3.51, 39.06], [-3.18, 1.12, 39.06], [-2.05, 0.32, 37.01], [-4.3, 4.3, 37.01], [-3.18, 3.51, 34.96], [-3.18, 1.12, 34.96], [-2.05, 0.32, 32.91], [-4.3, 4.3, 32.91], [-3.18, 3.51, 30.85], [-3.18, 1.12, 30.85], [-4.3, 1.91, 41.12], [-6.56, 1.12, 41.12], [-5.43, 0.32, 39.06], [-5.43, 2.71, 39.06], [-4.3, 1.91, 37.01], [-6.56, 1.12, 37.01], [-5.43, 0.32, 34.96], [-5.43, 2.71, 34.96], [-4.3, 1.91, 32.91], [-6.56, 1.12, 32.91], [-5.43, 0.32, 30.85], [-5.43, 2.71, 30.85], [-6.56, 3.51, 41.12], [-2.05, 2.71, 41.12], [-0.92, 1.91, 39.06], [-0.92, 4.3, 39.06], [-6.56, 3.51, 37.01], [-2.05, 2.71, 37.01], [-0.92, 1.91, 34.96], [-0.92, 4.3, 34.96], [-6.56, 3.51, 32.91], [-2.05, 2.71, 32.91], [-0.92, 1.91, 30.85], [-0.92, 4.3, 30.85]], "relaxed_positions_A": [[-1.69, 2.12, 7.41], [-3.38, 1.12, 6.88], [-3.38, 4.78, 8.71], [-1.69, 3.61, 8.73], [-1.69, 2.38, 10.43], [-3.38, 1.19, 10.41], [-3.38, 0.0, 12.1], [-1.69, 3.59, 12.1], [-1.69, 2.39, 13.79], [-3.38, 1.2, 13.79], [-3.38, 0.0, 15.48], [-1.69, 3.59, 15.48], [-1.69, 2.39, 17.17], [-3.38, 1.2, 17.17], [-3.38, 4.78, 18.86], [-1.69, 3.59, 18.86], [-1.69, 2.39, 20.55], [-3.38, 1.2, 20.55], [-3.38, 0.0, 22.24], [-1.69, 3.59, 22.24], [-1.69, 2.39, 23.93], [-3.38, 1.2, 23.93], [-3.38, 4.78, 25.64], [-1.69, 3.59, 25.61], [-1.69, 2.37, 27.26], [-3.38, 1.2, 27.35], [-3.41, 0.03, 29.06], [-1.67, 3.58, 28.91], [-5.07, 2.12, 7.41], [-0.0, 1.12, 6.88], [-0.0, 4.78, 8.71], [-5.07, 3.61, 8.73], [-5.07, 2.38, 10.43], [-6.76, 1.19, 10.41], [0.0, 0.0, 12.1], [-5.07, 3.59, 12.1], [-5.07, 2.39, 13.79], [0.0, 1.2, 13.79], [0.0, 0.0, 15.48], [-5.07, 3.59, 15.48], [-5.07, 2.39, 17.17], [0.0, 1.2, 17.17], [0.0, 4.78, 18.86], [-5.07, 3.59, 18.86], [-5.07, 2.39, 20.55], [0.0, 1.2, 20.55], [0.0, 0.0, 22.24], [-5.07, 3.59, 22.24], [-5.07, 2.39, 23.93], [0.0, 1.2, 23.93], [-6.76, 4.77, 25.63], [-5.07, 3.59, 25.61], [-5.07, 2.36, 27.26], [-0.01, 1.2, 27.33], [-0.01, 0.08, 29.05], [-5.09, 3.58, 28.92], [-2.01, 0.35, 41.09], [-4.26, 4.33, 41.09], [-3.13, 3.54, 39.04], [-3.13, 1.15, 39.04], [-2.01, 0.35, 36.99], [-4.26, 4.33, 36.99], [-3.13, 3.53, 34.96], [-3.13, 1.14, 34.97], [-2.01, 0.36, 32.93], [-4.26, 4.33, 32.94], [-3.16, 3.52, 30.88], [-3.13, 1.13, 30.94], [-4.26, 1.94, 41.09], [-6.51, 1.15, 41.09], [-5.39, 0.35, 39.04], [-5.39, 2.74, 39.04], [-4.26, 1.94, 36.99], [-6.51, 1.15, 36.99], [-5.39, 0.35, 34.96], [-5.39, 2.74, 34.97], [-4.25, 1.93, 32.95], [-6.51, 1.15, 32.94], [-5.4, 0.4, 30.85], [-5.4, 2.71, 31.08], [-6.51, 3.54, 41.09], [-2.01, 2.74, 41.09], [-0.88, 1.94, 39.04], [-0.88, 4.33, 39.04], [-6.51, 3.54, 36.99], [-2.01, 2.74, 36.99], [-0.88, 1.94, 34.96], [-0.88, 4.34, 34.97], [-6.52, 3.54, 32.97], [-2.01, 2.74, 32.92], [-0.86, 1.91, 30.8], [-0.84, 4.34, 31.03]], "largest_force_eV_per_A": 0.047}, "notes_on_the_results": {"warnings": ["Alone, the slab of BAs has states deep in its gap, as a face that isn't fully reconstructed does. Its bare levels, the dipole and the work may therefore be far from a real surface's, and so may the line-up where the crystals hardly bond."]}, "run_times": ["structure search with the learned potential PET-MAD and D3 (92 atoms): 239 s on 16 vCPUs (AMD EPYC).", "r²SCAN+rVV10 potentials and edges of a bulk crystal in our DFT code (2 atoms): 4 s on 16 vCPUs (AMD EPYC).", "HSE06 band edges of a bulk crystal in our DFT code (2 atoms): 8 s on 16 vCPUs (Intel Xeon).", "r²SCAN+rVV10 relaxation of a slab in our DFT code, 3 runs (36 to 92 atoms): 85 to 2,589 s each on 16 vCPUs (AMD EPYC, Intel Xeon).", "r²SCAN+rVV10 single point of a slab in our DFT code, 3 runs (36 to 92 atoms): 81 to 695 s each on 16 vCPUs (AMD EPYC)."]}